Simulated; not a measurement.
{"reaction": "NbF5 + SiHCl3 → Nb(SiCl3)F4 + HF", "what": "Silylation in the gas: the SiCl3 of SiHCl3 takes the place of F on Nb, and that leaves with its H.", "about": "One reaction of two uncharged molecules in the gas. The first is a precursor for atomic layer or chemical vapour deposition, a fragment of one or the product of its earlier exchanges, and the other a co-reactant, etchant, by-product or radical that it may meet. Such reactions run where doses overlap, and are only analogues of those on a surface. The reaction was listed by rule, so the same pair may react faster in another way, and its molecules may never have been made. Each is taken as a monomer, though some, such as BH3 and many of Al's, dimerise. Formulas show which atoms are joined, and no multiple bonds.", "method": {"program": "PySCF 2.15.1, in Gaussian basis sets with density fitting. Elements beyond Kr have scalar-relativistic core potentials, and lighter ones no relativity.", "search": "The learned potential OrbMol-v2 searched each molecule's shapes, conformers and spins. It sought the path from random guesses with the bonds half made, and by drawing the free molecules together, and followed each saddle down on both sides. Isomers of one complex are taken to interconvert freely.", "structures": "The lowest few forms of each molecule and the lowest path's saddles were relaxed in ωB97X-D3(BJ), in def2-TZVP with def2-SVP on C and H. So were that path's intermediates, and the reactants' complex and the deepest one where the potential binds them by over 34 kJ/mol, in one whole spin. That functional also gave the harmonic vibrations (by finite differences), the dipoles, the Mayer bond orders and the Hirshfeld charges, whose free atoms are spherical, spin-restricted Hartree–Fock ones.", "energies": "Single points on those structures in def2-TZVPD, with no counterpoise correction. ωB97M-V is the main method, and each molecule has the spin that is lowest in it. Open shells are unrestricted, and so is a singlet saddle, pair's complex or molecule with a partly filled d shell, where ωB97X-D3(BJ) finds that lower. Those states were tested for stability only in that functional, from which the others start. The d⁰ molecules of Cr, Ru and Os were tested too, unless a doubt says otherwise, but are taken as open shells only where all four functionals prefer that by 8 kJ/mol or more, since exact exchange favours it. Other singlet molecules are restricted and untested. r²SCAN has no exact exchange, and usually puts barriers too low. Spin–orbit coupling is left out, but for the levels of free O, OH and halogen atoms, which are from separate first-order PBE0 runs in our DFT code.", "CCSD(T)": "On restricted Hartree–Fock orbitals with a frozen core, in def2-TZVPP, plus MP2's change on going to def2-QZVPP. It isn't extrapolated to a complete basis. Transition metals' outer s and p shells, and the d shells of Ga to Br and In to I, are correlated in these valence bases with no counterpoise correction, which overbinds their saddles and complexes (by up to 26 kJ/mol, or 39%, in a few tests in MP2).", "thermal_terms": "Ideal gases at 1 bar, of rigid rotors with unscaled harmonic vibrations, each in one conformer. The entropy of modes under about 100 cm⁻¹ is damped by Grimme's formula. All the methods share these terms.", "rates": "Transition-state theory from the free reactants over each saddle, with Eckart's tunnelling. That is in series with their meeting, as hard spheres 5 Å across, and with the products' parting, by detailed balance with such a meeting (or for a single product, with its falling apart at kT/h). They're forward rates, in the limit of high pressure, with any complex in a steady state. An error of 10 kJ/mol changes one eightfold at 300 °C. The shared entropies' error can be tenfold too, and isn't in the spread."}, "known_errors": ["Against measurements on small molecules, ωB97M-V missed three of our five marks. Its reaction enthalpies are off by 7 kJ/mol on average (8%) in 27 cases with no transition metal, which passed, and by 20 (24%) in 14 with one, which missed. Its 16 rates of abstraction are off threefold on average, which passed. Its 12 other rates are off twentyfold, and their changes between like cases by 106%, which missed. The worst are its only two of transition metals: Ti(NMe2)4 with NH3 is ten million times too slow, for no known reason, and Fe(CO)4 with H2, which changes spin, 20,000 times too fast. Its 20 activation energies are off by 7 kJ/mol (42%), which missed. In that order CCSD(T), which lacks that Ti case, is off by 6%, 16%, elevenfold, eightfold and 21%. Four more cases have no calculated rate. Nearly all the rates are of silanes and germanes, and none is of Mo, W, Ru, Rh or Ir, nor of an exchange between centres, a silylation, an addition to an oxo or a transfer of O.", "In 47 random cases with a rate, most of them small, a separate search from other random starts gave one over ten times higher in 1 (2%), by 300,000 times, and over ten times lower in 2.", "DFT refines only the potential's lowest saddle for a stage, unless that fails. "], "molecules": {"NbF5": {"spin": "singlet", "reacting_bonds": ["Nb–F 1.87 Å, order 0.93"], "charges_e": ["Nb +1.16"], "dipole_D": 0.01, "symmetry_number": 6}, "SiHCl3": {"spin": "singlet", "reacting_bonds": ["H–Si 1.47 Å, order 0.94"], "dipole_D": 0.83, "symmetry_number": 3}, "Nb(SiCl3)F4": {"spin": "singlet", "reacting_bonds": ["Nb–Si 2.59 Å, order 0.92"], "charges_e": ["Nb +0.95"], "dipole_D": 0.83, "symmetry_number": 2}, "HF": {"spin": "singlet", "reacting_bonds": ["H–F 0.93 Å, order 0.97"], "dipole_D": 1.9, "symmetry_number": 1}}, "reaction_enthalpy_at_298_K_kJ_mol": {"ωB97M-V": 160.8, "PW6B95-D3(BJ)": 152.1, "PBE0-D3(BJ)": 147.7, "r²SCAN-D4": 169.0, "CCSD(T)": 159.1, "range": "21.3 kJ/mol, 14% of their mean size", "signs": "agree"}, "of_which_zero_point_kJ_mol": -2.5, "reaction_entropy_at_298_K_J_mol_K": -10.7, "ωB97M-V_reaction_free_energy_at_1_bar_kJ_mol": {"100 °C": 165.6, "200 °C": 167.6, "300 °C": 169.5, "400 °C": 171.5}, "paths": [{"whole_spin": "singlet", "tries": 192, "path": "The lowest found. A lower one may exist.", "stages": [{"saddle_between": "the reactants' complex and the products' complex, by descents in DFT", "imaginary_mode_cm-1": "655i", "enthalpy_over_the_free_reactants_at_298_K_kJ_mol": {"ωB97M-V": 172.0, "PW6B95-D3(BJ)": 159.2, "PBE0-D3(BJ)": 154.3, "r²SCAN-D4": 152.5, "CCSD(T)": 173.0, "range": "20.5 kJ/mol, 13% of their mean size", "signs": "agree"}, "of_which_zero_point_kJ_mol": -3.4, "entropy_at_298_K_J_mol_K": -170.4, "parting": ["Nb–F 2.19 Å, order 0.40", "H–Si 1.86 Å, order 0.31"], "forming": ["Nb–Si 2.81 Å, order 0.54", "H–F 1.12 Å, order 0.49"], "other_bonds_between_the_two": ["Nb–H 2.13 Å, order 0.13", "Nb–Cl 2.78 Å, order 0.35"], "charge_on_the_first_reactants_atoms_e": -0.11, "structure_Å": "Nb 0.00 0.00 0.00; F 1.36 -0.75 -1.02; F -1.78 0.30 0.43; F 0.78 1.55 0.57; F 0.44 -0.86 1.57; F -0.32 1.38 -1.67; Cl -3.40 -1.29 -2.28; Si -1.40 -1.36 -2.02; H -0.77 0.39 -1.94; Cl -0.54 -2.24 -3.63; Cl -1.02 -2.57 -0.36"}], "lowest_complexes_found": [{"what": "the products' complex", "enthalpy_over_the_free_reactants_at_298_K_kJ_mol": {"ωB97M-V": 122.9, "PW6B95-D3(BJ)": 118.2, "PBE0-D3(BJ)": 112.8, "r²SCAN-D4": 124.7, "range": "11.9 kJ/mol, 10% of their mean size", "signs": "agree"}, "entropy_at_298_K_J_mol_K": -143.9, "parting": ["Nb–F 2.35 Å, order 0.24", "H–Si 2.65 Å, order 0.00"], "forming": ["Nb–Si 2.66 Å, order 0.88", "H–F 0.96 Å, order 0.83"], "charge_on_the_first_reactants_atoms_e": -0.09}]}], "rates": {"°C": [100, 200, 300, 400], "log10_rate_constant_cm3_per_molecule_and_s": {"ωB97M-V": [-39.3, -34.2, -30.7, -28.3], "PW6B95-D3(BJ)": [-37.6, -32.8, -29.6, -27.3], "PBE0-D3(BJ)": [-36.9, -32.2, -29.1, -27.0], "r²SCAN-D4": [-36.7, -32.1, -29.0, -26.8], "CCSD(T)": [-39.5, -34.3, -30.8, -28.4], "range": [2.8, 2.2, 1.8, 1.6]}, "ωB97M-V_log10_chance_per_collision": [-29.7, -24.6, -21.2, -18.8], "ωB97M-V_limited_at_300_°C_by": "a saddle", "ωB97M-V_tunnelling_factor_at_the_highest_saddle": [1.3, 1.2, 1.1, 1.1]}, "run_times": ["search over shapes, conformers and spins, with the learned potential OrbMol-v2, 4 runs (2 to 9 atoms): 12 to 27 s each on 4 vCPUs (AMD EPYC).", "ωB97X-D3(BJ) relaxations and vibrations, and single points in four functionals, in PySCF, 2 runs (5 to 6 atoms): 83 to 133 s each on 8 vCPUs (AMD EPYC, Intel Xeon).", "ωB97X-D3(BJ) relaxations and vibrations, and single points in four functionals, in PySCF (9 atoms): 460 s on 16 vCPUs (AMD EPYC).", "ωB97X-D3(BJ) relaxations and vibrations, and single points in four functionals, in PySCF (2 atoms): 10 s on 4 vCPUs (AMD EPYC).", "search for a reaction's path, with the learned potential OrbMol-v2, 2 runs (11 atoms): 245 to 373 s each on 16 vCPUs (AMD EPYC).", "ωB97X-D3(BJ) saddle search and vibrations, and single points in four functionals, in PySCF (11 atoms): 2,541 s on 16 vCPUs (AMD EPYC).", "ωB97X-D3(BJ) relaxation of a complex, its vibrations, and single points in four functionals, in PySCF (11 atoms): 1,580 s on 16 vCPUs (Intel Xeon).", "CCSD(T) in a triple-zeta basis, and MP2 in that and a quadruple-zeta one, in PySCF (11 atoms): 5,861 s on 32 vCPUs (AMD EPYC).", "CCSD(T) in a triple-zeta basis, and MP2 in that and a quadruple-zeta one, in PySCF (6 atoms): 463 s on 8 vCPUs (AMD EPYC).", "CCSD(T) in a triple-zeta basis, and MP2 in that and a quadruple-zeta one, in PySCF, 2 runs (2 to 5 atoms): 4 to 143 s each on 4 vCPUs (AMD EPYC).", "CCSD(T) in a triple-zeta basis, and MP2 in that and a quadruple-zeta one, in PySCF (9 atoms): 3,038 s on 16 vCPUs (AMD EPYC)."]}